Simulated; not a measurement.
{"formula": "Sr2SnO(PO4)2", "space_group": "C2/c", "property": "lattice thermal conductivity", "of": {"temperature_K": 300}, "method": {"name": "the phonons' Boltzmann equation with three-phonon, four-phonon and isotope scattering, and wave-like tunnelling between branches, on forces from r²SCAN", "program": "The DFT code, phono3py 4.13 and FourPhonon 1.3, with our own scripts for the force constants", "known_error": "In our test of r²SCAN near 300 K on 44 crystals that are bonded in three dimensions, it lay typically 13% above single crystals' measured values and 50% above polycrystals', and one in ten was off by a factor of 2."}, "notes": ["The crystal is taken as perfectly ordered, and any mixing of its elements on one kind of site, as in a solid solution, would usually lower the conductivity, and greatly if their masses differ widely.", "The conductivity is a mean over directions, for the perfect lattice as it is at 0 K, whether or not that survives to this temperature.", "The force constants were fitted to the forces in 70 randomly displaced supercells, with Born charges found by perturbation theory with r²SCAN.", "The strongest bonds set the cubic forces' share, which says little of a loosely held atom.", "The carriers' medians are weighted by the heat that each mode carries, and that of the free path needn't be the product of the other two. These medians follow whichever modes still carry the heat, so more scattering can raise them.", "Branches are counted from the lowest at each wavevector.", "The phonons' mesh has 210 wavevectors, and a listed mode's share of the heat is that of all its equivalent wavevectors together. The modes nearest Γ also stand for the longer waves that the mesh misses, so their shares, and those of the lowest frequencies, depend on the mesh. The four-phonon rates are sampled at random, so the lifetime and share of a mode that is scattered mostly that way can be far off.", "Tunnelling between branches is in the conductivity, and is left out of the shares of the heat and of the medians.", "An element's sites are numbered in the order in which the structure lists them.", "Wavevectors q are in the reciprocal axes of the conventional cell. After ≡ comes the shortest equivalent one.", "The values leave out spin–orbit coupling.", "The remaining notes are on the crystal's structure and ground state.", "The gap in r²SCAN is typically 20 to 30% too narrow, by our tests."], "values": {"conductivity_W_per_m_K": 1.8, "conductivity_by_axis_W_per_m_K": {"a": 2.0, "b": 1.5, "c": 1.8}, "isotopically_pure_conductivity_W_per_m_K": 1.8, "conductivity_in_100_nm_grains_W_per_m_K": 1.6, "conductivity_by_axis_within_one_100_nm_grain_W_per_m_K": {"a": 1.8, "b": 1.3, "c": 1.6}, "frequency_below_which_heat_is_carried_in_100_nm_grains_cm-1": {"50%": 81, "90%": 320}, "percent_of_heat_by_the_lowest_three_branches_in_100_nm_grains": 45, "lattice_thermal_diffusivity_mm2_per_s": 0.78, "isochoric_heat_capacity_MJ_per_m3_K": 2.26, "heat_carriers": {"median_free_path_nm": 4.6, "median_speed_km_per_s": 2.3, "median_lifetime_ps": 2.2, "percent_of_heat_capacity_that_carries_half_the_heat": 1.4}, "frequency_below_which_heat_is_carried_cm-1": {"50%": 66, "90%": 291}, "percent_of_heat_by_frequency_cm-1": {"0 to 100": 65, "100 to 200": 19, "200 to 300": 7, "300 to 400": 1, "400 to 500": 1, "500 to 600": 3, "over 600": 4}, "percent_of_heat_by_branch": {"1": 17, "2": 20, "3": 16, "4": 4, "5": 2, "6": 3, "7 to 84": 39}, "modes_that_carry_the_most_heat": [{"branch": 3, "at": "q = (0, 1/3, 0)", "equivalent_wavevectors": 2, "frequency_cm-1": 48, "speed_km_per_s": 6.8, "lifetime_ps": 10, "percent_of_heat": 6.0}, {"branch": 3, "at": "q = (0, 0, 1/7)", "equivalent_wavevectors": 2, "frequency_cm-1": 43, "speed_km_per_s": 5.4, "lifetime_ps": 11, "percent_of_heat": 4.9}, {"branch": 2, "at": "q = (0, 1/3, 1/7)", "equivalent_wavevectors": 4, "frequency_cm-1": 36, "speed_km_per_s": 3.3, "lifetime_ps": 9.5, "percent_of_heat": 2.6}, {"branch": 2, "at": "q = (1/5, 0, 0)", "equivalent_wavevectors": 2, "frequency_cm-1": 35, "speed_km_per_s": 3.5, "lifetime_ps": 12, "percent_of_heat": 2.4}, {"branch": 2, "at": "q = (0, 0, 1/7)", "equivalent_wavevectors": 2, "frequency_cm-1": 28, "speed_km_per_s": 4.3, "lifetime_ps": 8.6, "percent_of_heat": 2.4}, {"branch": 2, "at": "q = (1/5, 0, −1/7)", "equivalent_wavevectors": 2, "frequency_cm-1": 28, "speed_km_per_s": 3.9, "lifetime_ps": 9.0, "percent_of_heat": 2.4}, {"branch": 1, "at": "q = (1/5, 1/3, −1/7)", "equivalent_wavevectors": 4, "frequency_cm-1": 35, "speed_km_per_s": 3.1, "lifetime_ps": 7.2, "percent_of_heat": 2.0}, {"branch": 1, "at": "q = (1/5, 1/3, 0)", "equivalent_wavevectors": 4, "frequency_cm-1": 40, "speed_km_per_s": 3.2, "lifetime_ps": 6.5, "percent_of_heat": 1.8}], "heat_capacity_weighted_anharmonic_linewidth_percent_of_frequency": 3.0, "cubic_forces_at_classical_thermal_displacements_percent_of_harmonic": 14, "four_phonon_percent_of_heat_carrying_phonons_scattering": 16, "tunnelling_percent_of_conductivity": 25}, "structure": {"cell": {"a": 7.436, "b": 16.054, "c": 6.966, "beta": 121.38}, "sites": [["Sr", "4e", 0, 0.1251, 0.25], ["Sr", "4e", 0, 0.5398, 0.25], ["Sn", "4c", 0.25, 0.25, 0], ["P", "4e", 0, 0.337, 0.25], ["P", "4e", 0, 0.926, 0.25], ["O", "4e", 0, 0.6973, 0.25], ["O", "8f", 0.1091, 0.1324, 0.9617], ["O", "8f", 0.1113, 0.3923, 0.4586], ["O", "8f", 0.1574, 0.2765, 0.2347], ["O", "8f", 0.1688, 0.0212, 0.7497]], "relaxed_in": "r²SCAN", "starting_structure": "a guess, made by putting other elements into another crystal's structure, and relaxing or resizing it with learned potentials"}, "ground_state": {"method": "r²SCAN", "program": "dft", "energy_above_hull_meV_per_atom": 0, "magnetic_order": "none"}, "notes_on_the_results": {"notes": ["The conductivity would be 19% higher without four-phonon scattering, and unchanged in the relaxation-time approximation.", "Our own correction for the longest sound waves, which phono3py's mesh samples poorly, gives 11% of the conductivity.", "The grains' walls are taken to scatter every phonon. The conductivity in grains includes 0.44 W/(m K) of tunnelling, which was calculated again with the walls' scattering added to the modes' widths. The values by axis within one grain include tunnelling.", "Tunnelling isn't calculated again for the mean values without four-phonon scattering and with one isotope of each element, but is held at 0.44 W/(m K).", "By the fitted force constants, the lowest optical mode at Γ is 55 cm⁻¹, moving the atoms mostly along c, with 75% of its kinetic energy on Sr (75% on Sr2), 11% on Sn and 11% on O; and the lowest mode of the waves that double the cell, at the zone-boundary point q = (1, 0, 0) ≡ (0, 1, 0), is 37 cm⁻¹, with 73% of its kinetic energy on Sr (43% on Sr1 and 30% on Sr2) and 22% on O (11% on O3). Under 40 cm⁻¹ the fit can be off by tens of cm⁻¹, and can hide a weak instability. A mode can be low because its atoms are heavy, so these shares needn't show which atom is held most loosely.", "A separate calculation of its harmonic spectrum, by frozen waves, found no imaginary mode at its own wavevectors."]}, "run_times": {"this_property": ["Drawing of randomly displaced supercells: 4 s on 4 vCPUs (AMD EPYC).", "r²SCAN single point, 66 runs: from 6 s (112 atoms, 2 k-points) to 29 s (140 atoms, 4 k-points) on 16 vCPUs (AMD EPYC), summing to 16 min.", "r²SCAN single point, 8 runs: from 17 s (84 atoms, 2 k-points) to 23 s (112 atoms, 1 k-point) on 4 vCPUs (AMD EPYC), summing to 2.5 min.", "r²SCAN DFPT permittivity and Born charges with their ground state (28 atoms, 36 k-points, further k-points of its own for the field's response): 16 s on 16 vCPUs (AMD EPYC).", "phono3py and FourPhonon, phonon Boltzmann transport with three-phonon scattering and randomly sampled four-phonon processes, after a fit of force constants to given forces (28 atoms, 210 three-phonon q-points): 7.5 min on 16 vCPUs (AMD EPYC).", "Together these used 6.5 vCPU-hours."]}}